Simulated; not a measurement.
{"series": "Paramagnetic pairs with an interstitial Cu in α-Al₂O₃, at the charge 0", "what_changes": "its partner (a small v is a vacancy)", "about": "These values are gathered from the members' own records, and the series may have further members that aren't given here. A pair of members is compared in the methods that have both. The methods disagree on it if two put it in opposite orders, each by more than any stated margin, and it's otherwise too close to tell if one is within that margin. Signs are counted likewise. A percentage is null where the mean size is within the margin. Agreement between methods doesn't show that they're right.", "quantities": [{"quantity": "the principal hyperfine coupling of ²⁷Al, for the shell and along the axis where it's largest in HSE06, in MHz", "methods_and_checks": ["These are calculated by DFT in VASP, in HSE06, a dielectric-dependent PBE0, r²SCAN and PBEsol, all at HSE06's static structure, with no spin–orbit coupling. Even in the hybrids, a small isotropic part can be off by tens of per cent or more for that reason, as each record's tests on radicals show. Each cell has one k-point. For the same spin density a coupling goes as 1/S. Against measured couplings, HSE06's median error in size was 7% for nuclei other than transition-metal guests' own, which passed our check, and 39% for those, which missed it: d³ and d⁵ ions were too small, and the d⁷ and d⁸ ions of Co, Ni and Cu too large."], "members": [{"member": "C_O, S = 1/2", "note": "the PAW file's error in its metal's a is large", "HSE06": 50.0, "DD-PBE0": 49.7, "r²SCAN": 45.2, "PBEsol": 48.9}, {"member": "Ga_Al, S = 1/2", "note": "the PAW file's error in its metal's a is large; never the lowest charge", "HSE06": 6.38, "DD-PBE0": 6.32, "r²SCAN": 7.62, "PBEsol": 5.42}, {"member": "La_Al, S = 1/2", "note": "never the lowest charge", "HSE06": 601.0, "DD-PBE0": 633.0, "r²SCAN": 538.0, "PBEsol": 469.0}], "agreement": {"margin": 1.0, "all methods": {"on_each_member's_sign": {"agree": 3, "disagree": 0}, "on_each_pair's_order": {"agree": 3, "disagree": 0}}, "DD-PBE0 against HSE06": {"on_each_member's_sign": {"agree": 3, "disagree": 0}, "on_each_pair's_order": {"agree": 3, "disagree": 0}, "mean_difference": 10.5, "mean_absolute_difference_as_percent_of_the_mean_size": 4.9, "mean_absolute_difference_in_changes_between_members_as_percent_of_their_mean_size": 5.4}, "r²SCAN against HSE06": {"on_each_member's_sign": {"agree": 3, "disagree": 0}, "on_each_pair's_order": {"agree": 3, "disagree": 0}, "mean_difference": -22.2, "mean_absolute_difference_as_percent_of_the_mean_size": 10.5, "mean_absolute_difference_in_changes_between_members_as_percent_of_their_mean_size": 10.8}, "PBEsol against HSE06": {"on_each_member's_sign": {"agree": 3, "disagree": 0}, "on_each_pair's_order": {"agree": 3, "disagree": 0}, "mean_difference": -44.7, "mean_absolute_difference_as_percent_of_the_mean_size": 20.4, "mean_absolute_difference_in_changes_between_members_as_percent_of_their_mean_size": 22.0}}}, {"quantity": "the principal hyperfine coupling of ¹⁷O, for the shell and along the axis where it's largest in HSE06, in MHz", "methods_and_checks": ["These are calculated by DFT in VASP, in HSE06, a dielectric-dependent PBE0, r²SCAN and PBEsol, all at HSE06's static structure, with no spin–orbit coupling. Even in the hybrids, a small isotropic part can be off by tens of per cent or more for that reason, as each record's tests on radicals show. Each cell has one k-point. For the same spin density a coupling goes as 1/S. Against measured couplings, HSE06's median error in size was 7% for nuclei other than transition-metal guests' own, which passed our check, and 39% for those, which missed it: d³ and d⁵ ions were too small, and the d⁷ and d⁸ ions of Co, Ni and Cu too large."], "members": [{"member": "C_O, S = 1/2", "note": "the PAW file's error in its metal's a is large", "HSE06": -51.9, "DD-PBE0": -51.6, "r²SCAN": -55.4, "PBEsol": -52.9}, {"member": "Ga_Al, S = 1/2", "note": "the PAW file's error in its metal's a is large; never the lowest charge", "HSE06": -181.0, "DD-PBE0": -184.0, "r²SCAN": -181.0, "PBEsol": -168.0}, {"member": "La_Al, S = 1/2", "note": "never the lowest charge", "HSE06": -218.0, "DD-PBE0": -221.0, "r²SCAN": -218.0, "PBEsol": -202.0}], "agreement": {"margin": 1.0, "all methods": {"on_each_member's_sign": {"agree": 3, "disagree": 0}, "on_each_pair's_order": {"agree": 3, "disagree": 0}}, "DD-PBE0 against HSE06": {"on_each_member's_sign": {"agree": 3, "disagree": 0}, "on_each_pair's_order": {"agree": 3, "disagree": 0}, "mean_difference": -1.9, "mean_absolute_difference_as_percent_of_the_mean_size": 1.4, "mean_absolute_difference_in_changes_between_members_as_percent_of_their_mean_size": 2.0}, "r²SCAN against HSE06": {"on_each_member's_sign": {"agree": 3, "disagree": 0}, "on_each_pair's_order": {"agree": 3, "disagree": 0}, "mean_difference": -1.17, "mean_absolute_difference_as_percent_of_the_mean_size": 0.8, "mean_absolute_difference_in_changes_between_members_as_percent_of_their_mean_size": 2.1}, "PBEsol against HSE06": {"on_each_member's_sign": {"agree": 3, "disagree": 0}, "on_each_pair's_order": {"agree": 3, "disagree": 0}, "mean_difference": 9.33, "mean_absolute_difference_as_percent_of_the_mean_size": 6.7, "mean_absolute_difference_in_changes_between_members_as_percent_of_their_mean_size": 10.2}}}]}